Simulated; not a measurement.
{"formula": "Pd2As2O7", "space_group": "C2/c", "property": "elastic stiffness", "method": {"name": "r²SCAN, from the stresses under strains of about 1% with the atoms relaxed, at 0 K", "program": "dft", "known_error": "In our tests of r²SCAN on semiconductors and insulators without moments, the bulk modulus was typically 6% from the measured one (167 crystals), and the shear modulus 4%, mostly too high (57)."}, "notes": ["The constants are the independent ones, in Voigt's notation, with x along a and y in the plane of a and b.", "The first three moduli are a polycrystal's, as Hill's means of Reuss's and Voigt's bounds, and they give the sound speeds and the Debye temperature. The hydrostatic bulk modulus is a single crystal's, in the limit of zero pressure. The minimum conductivity is Cahill's estimate of what vibrations alone would carry in the same solid fully disordered, at high temperature, and isn't the crystal's.", "An elastically stable crystal can still have unstable vibrations.", "The remaining notes are on the crystal's structure and ground state.", "In our tests on compounds of Rh, Ir, Pd, Pt or Au with oxygen or a halogen, the gap in r²SCAN was typically 30 to 50% narrower than HSE06's, which may itself be too wide."], "caution": "Some of these results are doubtful; see the notes after them.", "structure": {"cell": {"a": 13.492, "b": 5.304, "c": 8.381, "beta": 97.05}, "sites": [["Pd", "4a", 0, 0, 0], ["Pd", "4c", 0.25, 0.25, 0], ["As", "8f", 0.1136, 0.3854, 0.266], ["O", "4e", 0, 0.5507, 0.25], ["O", "8f", 0.1101, 0.2593, 0.0751], ["O", "8f", 0.1147, 0.1767, 0.4152], ["O", "8f", 0.2016, 0.394, 0.7838]], "relaxed_in": "r²SCAN", "starting_structure": "a guess, made by putting other elements into another crystal's structure, and relaxing or resizing it with learned potentials"}, "values": {"bulk_modulus_GPa": 54.6, "shear_modulus_GPa": 26.0, "young_modulus_GPa": 67.2, "poisson_ratio": 0.29, "elastically_stable": true, "elastic_constants_GPa": {"C11": 148, "C12": 37.0, "C13": 44.4, "C22": 53.4, "C23": 52.6, "C33": 77.5, "C44": 50.7, "C55": 36.5, "C66": 38.6, "C15": -14.2, "C25": 12.8, "C35": 13.5, "C46": 15.2}, "density_g_per_cm3": 5.3, "hydrostatic_bulk_modulus_GPa": 48.4, "bulk_modulus_bounds_GPa": [48.4, 60.8], "shear_modulus_bounds_GPa": [17.1, 34.8], "universal_anisotropy_index": 5.4, "bulk_over_shear_modulus": 2.1, "young_moduli_along_x_y_z_GPa": [103, 16.5, 25.0], "linear_compressibilities_along_x_y_z_per_TPa": [1.3, 18.9, 0.4], "longitudinal_sound_speed_km_per_s": 4.1, "transverse_sound_speed_km_per_s": 2.21, "mean_sound_speed_km_per_s": 2.47, "debye_temperature_K": 309, "minimum_lattice_thermal_conductivity_W_per_m_K": 0.84}, "ground_state": {"method": "r²SCAN", "program": "dft", "energy_above_hull_meV_per_atom": 52, "magnetic_order": "none"}, "notes_on_the_results": {"notes": ["The crystal is so anisotropic that its polycrystal's shear modulus, and what follows from that, is only a rough guide."]}, "run_times": {"this_property": ["r²SCAN relaxation in a fixed cell for the elastic constants, 9 runs (22 atoms, 72 k-points): from 14 s (2 steps) to 33 s (6 steps) on 16 vCPUs (AMD EPYC), summing to 3.8 min."]}}